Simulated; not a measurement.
{"material": "amorphous Ge₂₅As₁₆Si₁₃Se₄₆", "family": "chalcogenide glasses", "design": {"Ge": 25, "As": 16, "Sb": 0, "Si": 13, "Ga": 0, "chalcogens": {"Se": 100}}, "nominal_atomic_percent": {"Ge": 25, "As": 16, "Si": 13, "Se": 46.0}, "method": "One small cell of this glass, which a learned potential quenched from the melt. r²SCAN-D3 in the DFT code relaxed the atoms without spin, in a cell whose volume the potential had set, and HSE06 was run on the result. A gap lies between a cell's highest filled and lowest empty levels at Γ. The gap without tail states leaves about four orbitals per hundred atoms out of each band. The formation energy is from the elements' crystals, with no correction. The quench is many orders of magnitude faster than any real melt's, and the glass has no hydrogen or pores, so a deposited film may be denser or lighter. This composition may crystallise or unmix when it is really melted. In tests r²SCAN-D3 lowered the potential's resting cells by 20 to 75 meV/atom, so the potential's structures are approximate.", "check_against_measurements": "None of these values has been checked against measurements.", "atoms_in_the_cell": {"As": 12, "Ge": 20, "Se": 36, "Si": 10}, "shows_crystalline_order": false, "formation_energy_ev_per_atom": -0.136, "r2scan_gap_ev": 0.459, "r2scan_gap_without_tail_states_ev": 1.335, "hse06_gap_ev": 0.788, "hse06_gap_without_tail_states_ev": 1.733, "relaxation": {"converged": true, "steps": 16, "energy_change_ev": -1.617, "largest_force_left_ev_per_angstrom": 0.047}, "structure_from_the_learned_potential": {"cubic_cell_side_angstrom": 13.037, "positions_angstrom": {"As": [[9.334, 7.012, 2.908], [7.273, 0.506, 6.511], [6.258, 8.49, 7.117], [7.845, 5.076, 2.673], [1.078, 11.15, 0.832], [7.354, 0.921, 8.97], [6.231, 11.78, 12.048], [3.794, 12.593, 7.152], [8.799, 11.548, 6.778], [6.42, 6.605, 5.489], [0.094, 0.341, 0.404], [8.941, 12.191, 1.443]], "Ge": [[10.267, 5.699, 9.584], [11.176, 12.564, 6.367], [0.927, 9.241, 12.103], [11.338, 12.386, 1.867], [3.323, 11.595, 2.088], [8.552, 5.697, 11.57], [5.656, 7.943, 3.55], [1.521, 12.674, 8.092], [9.819, 5.667, 7.021], [3.445, 4.284, 12.64], [8.065, 9.407, 5.697], [7.354, 2.567, 12.745], [5.891, 6.304, 1.641], [9.91, 9.04, 8.424], [11.604, 0.555, 4.043], [4.864, 0.712, 9.09], [6.61, 7.153, 12.444], [8.698, 9.679, 1.645], [12.938, 6.601, 5.674], [11.294, 5.559, 1.987]], "Se": [[6.761, 9.557, 0.051], [9.676, 2.037, 4.04], [1.07, 4.104, 0.354], [4.516, 2.972, 8.212], [1.468, 6.535, 10.504], [1.578, 7.43, 7.121], [1.05, 1.891, 7.378], [9.63, 11.002, 10.556], [12.673, 12.875, 11.139], [8.078, 4.021, 6.791], [3.614, 8.899, 4.299], [3.434, 0.825, 11.088], [11.855, 4.038, 10.415], [11.589, 8.538, 5.383], [6.981, 10.025, 3.608], [1.257, 6.104, 3.805], [6.925, 4.075, 10.848], [4.922, 7.376, 10.764], [3.675, 2.49, 4.62], [11.524, 7.727, 9.64], [2.609, 8.114, 0.612], [12.88, 11.177, 7.345], [3.301, 0.97, 1.472], [10.758, 1.511, 7.693], [4.281, 4.589, 1.894], [9.13, 4.343, 0.692], [7.825, 7.681, 8.782], [2.06, 12.078, 4.234], [12.355, 10.244, 2.162], [4.345, 5.494, 5.937], [11.671, 6.882, 12.961], [2.611, 10.302, 10.583], [11.872, 4.614, 6.334], [6.019, 10.775, 9.798], [0.229, 2.259, 3.482], [9.309, 1.421, 11.671]], "Si": [[9.08, 2.049, 6.235], [2.217, 1.142, 3.47], [1.787, 12.412, 10.442], [2.799, 7.014, 5.25], [8.597, 12.366, 12.146], [13.016, 5.379, 11.859], [8.0, 11.674, 9.083], [9.544, 7.495, 5.271], [3.19, 6.662, 12.03], [3.241, 1.829, 6.741]]}}, "structure_relaxed_by_dft": {"cubic_cell_side_angstrom": 13.037, "positions_angstrom": {"As": [[9.576, 6.906, 3.14], [7.479, 0.346, 6.267], [6.063, 8.455, 7.082], [7.837, 5.227, 2.68], [0.996, 11.038, 0.869], [7.622, 1.025, 8.707], [6.363, 11.528, 11.804], [4.025, 12.448, 7.052], [9.112, 11.559, 6.709], [6.419, 6.693, 5.398], [0.236, 0.369, 0.546], [8.825, 12.15, 1.466]], "Ge": [[9.94, 5.532, 9.752], [11.534, 12.659, 6.242], [0.827, 9.411, 11.986], [11.258, 12.277, 1.646], [3.224, 11.449, 2.099], [8.043, 5.53, 11.561], [5.757, 8.075, 3.488], [1.819, 12.767, 8.134], [9.829, 5.48, 7.153], [3.284, 4.231, 12.672], [8.155, 9.304, 5.959], [6.921, 2.549, 0.054], [5.886, 6.425, 1.618], [9.038, 8.692, 8.74], [11.702, 0.529, 3.789], [5.143, 0.788, 8.814], [6.378, 7.267, 12.376], [8.868, 9.619, 1.596], [13.018, 6.753, 5.913], [11.668, 5.5, 2.173]], "Se": [[6.611, 9.587, 0.267], [9.834, 2.076, 3.812], [0.811, 3.978, 0.389], [4.958, 2.943, 7.742], [1.163, 6.391, 10.49], [1.809, 7.695, 7.105], [1.376, 1.927, 7.32], [10.074, 11.451, 10.626], [0.136, 0.365, 11.164], [8.146, 3.949, 6.415], [3.726, 9.049, 4.244], [3.923, 1.078, 10.864], [11.491, 3.964, 10.66], [11.522, 8.582, 5.707], [7.235, 10.013, 3.714], [1.166, 6.176, 3.927], [6.207, 4.064, 11.216], [4.601, 7.487, 10.84], [3.875, 2.317, 4.386], [10.88, 7.719, 9.862], [2.146, 8.051, 0.627], [13.016, 11.298, 7.489], [3.113, 0.847, 1.322], [10.866, 1.552, 7.498], [4.255, 4.788, 1.881], [8.788, 4.318, 0.633], [7.266, 7.032, 8.639], [1.894, 12.043, 4.192], [12.166, 10.146, 2.185], [4.39, 5.498, 5.493], [11.416, 6.78, 0.146], [2.915, 10.618, 11.14], [12.044, 4.727, 6.605], [6.629, 10.568, 9.616], [0.283, 2.272, 3.668], [8.725, 1.533, 11.638]], "Si": [[9.201, 1.993, 5.975], [2.231, 1.083, 3.408], [2.18, 12.636, 10.509], [2.853, 7.158, 5.148], [8.626, 12.384, 12.181], [12.799, 5.334, 11.973], [8.468, 11.859, 9.036], [9.627, 7.335, 5.463], [2.841, 6.566, 12.094], [3.51, 1.69, 6.527]]}}, "run_times": ["a learned potential's quench at 0.5 K/ps in LAMMPS, 4 melts to a run, 4 runs (400 atoms): 5,300 to 5,446 s each on 4 vCPUs (AMD EPYC).", "a learned potential's quench of 6 small cells in LAMMPS (78 atoms): 207 s on 4 vCPUs (AMD EPYC).", "r²SCAN-D3 relaxation, 6 runs (76 to 83 atoms): 64 to 1,057 s each on 16 vCPUs (AMD EPYC, Intel Xeon).", "r²SCAN-D3 single point, 6 runs (76 to 83 atoms): 10 to 14 s each on 16 vCPUs (AMD EPYC).", "HSE06 single point, 6 runs (76 to 83 atoms): 29 to 66 s each on 16 vCPUs (AMD EPYC, Intel Xeon)."]}